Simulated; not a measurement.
{"property": "local vibrational modes of a defect", "host": "bixbyite In₂O₃", "formula": "In2O3", "defect": "Si on a site of In paired with an interstitial O", "symbol": "Si_In–O_i", "charge": "-1", "space_group_of_the_host": "Ia-3", "series": ["Local modes of an interstitial O paired with another defect, in bixbyite In₂O₃", "Local modes of Si_In–O_i in bixbyite In₂O₃, by charge", "Local modes of Si_In–O_i(-1) across hosts"], "method": "Every value is calculated by DFT, and not measured, in the plane-wave PAW program VASP 6.6.1, and is in the meta-GGA r²SCAN unless it's under another method's name. The cell has 80 sites, on the lattice of r²SCAN in our DFT code, with one mean-value k-point, a cutoff of 500 eV and the PAW files In_d, O_GW_new and Si. Its charge has a uniform background, and its forces no correction for that. Each run began with a rough one in PBEsol, from neutral atoms, whose mismatch in charge can set off a BRMIX warning there. The form and spin that it starts from were the lowest at this charge in HSE06, in a search of many sites, shapes and spins in our DFT code, on an earlier build, in which this charge is stable for some Fermi levels. That leaves out states whose carrier spreads into the host's bands. Such a search misses a lower form in about 4% of cases. r²SCAN relaxed that start, and moved each light atom (Si#1 and O#2) by ±0.02 Å along three axes. The other force constants began as the perfect supercell's in r²SCAN, with guessed springs for new bonds. Those that a local mode needs were then calculated, by further moves along it, until at least 95% of it lay along calculated moves. That analysis is by our own code. To compare methods, the screened hybrid HSE06 and the GGAs PBEsol and RPBE were each set to relax the defect in that cell, and to move it there along the highest of those modes, up to three (only the highest of a degenerate set), allowing for a small change in their shape. All keep that one lattice. Each method's own would change its values. There is no dispersion term, spin–orbit coupling, temperature or zero-point expansion of the lattice.", "lab_check": "For modes of heavier atoms, r²SCAN passed a check against 45 measured lines in semiconductors, with none in an oxide. It found no mode for one. Its harmonic values of the rest were 2.0% off on average and 9% at worst, and its changes between defects in one host were 8% off, with the right sign in 269 of the 270 that were over 3%. HSE06 was about 2% off, and PBEsol and RPBE 3 to 4% too low. Over both H and heavier atoms, 45 isotope shifts were 4.6% off. Most of the measured lines were read in abstracts, reviews and tables, and no mode in a gap of the host's bands was among them.", "known_error": "In 95 defects in oxides, nitrides and other crystals with wide gaps, a cell of about twice this size changed local modes by 0.5% on average and 2.6% at most, but for one that relaxed otherwise. A 2×2×2 k-mesh changed those of about 120 defects by 0.2% on average and 3% at most. Harder PAW files at 950 eV changed 115 defects' modes by 0.5% on average and 7% at most. Moving every atom changed three defects' by at most 0.2%. A mode near a band's edge can count as local in one cell and not in another, and one can be missed if it's weakly localised, above all in a gap, or if it lies mostly on a displaced neighbour. Under 1,000 cm⁻¹ HSE06's values, which come from its forces, are now and then rough. ", "definitions": "A local mode here lies outside the perfect crystal's phonon bands (over 1% above their top, or in a gap and 2.5% clear of them), and has at least 30% of its kinetic energy on the light atoms and their neighbours. The defect's other atoms may have modes of their own, which are given apart, and only where they were calculated and lie over 2% above the bands. The point group is that of the atoms within about 3 Å of the defect, to 0.05 Å. Modes that it makes degenerate are given as one, at their mean, since the cell's shape and its k-points can split them, and can lower the point group too. Wavenumbers are harmonic unless they're called anharmonic, and are for each element's commonest isotope. Whether a mode shows in infrared absorption or Raman scattering isn't calculated. A light atom's force constants and own wavenumbers are with every other atom held, along its three principal axes, and aren't lines of a spectrum. Its quartiles are those of the wavenumbers among which its kinetic energy along that axis is shared once all atoms move. Inside the host's bands these are rough, since they rest mostly on the perfect crystal's force constants, and are no sharp lines. A small v is a vacancy.", "notes": ["The perfect host's force constants were calculated with the PAW file In_d_GW in place of In_d.", "The partly guessed force constants suggest a further mode above the host's bands, on the defect's other atoms. It wasn't calculated, and may be false."], "structure_in_r²SCAN": {"shape": "One Si lies 0.89 Å from a 6-fold site of In, with 4 O at 1.62 to 1.66 Å. One O lies between the sites, with 1 Si at 1.62 Å, 3 In at 2.14 to 2.36 Å and 6 O at 2.42 to 2.62 Å. Those two atoms are 1.62 Å apart. Of the host's other atoms, these have drawn apart: In–O from 2.21 to 3.04 Å.", "point_group": "C1", "atoms_Å": {"Si#1": "0.000 0.000 0.000", "O#2": "-0.977 -1.113 0.667", "O#3": "-0.403 -0.108 -1.581", "O#4": "-0.661 1.381 0.614", "O#5": "1.366 -0.517 0.797", "In#6": "-2.314 -2.241 -0.561", "In#7": "0.160 -2.436 2.069", "In#8": "-2.195 0.272 2.139", "O#9": "-1.387 -3.552 0.826", "O#10": "-3.453 -1.105 0.872", "O#11": "-0.741 -0.939 3.273", "O#12": "-0.796 -6.099 1.204"}, "largest_force_left_eV/Å": 0.009}, "electrons_in_r²SCAN": {"net_spin_μB": 0, "least_gap_within_one_spin_at_the_k_point_eV": 2.21, "energies_of_other_net_spins_above_it_unrelaxed_eV": {"2 μB": 2.37}}, "top_of_the_host's_phonon_bands_in_r²SCAN": "628 cm⁻¹, from the force constants of a perfect cell of 160 sites. Those lack the long-range field of the longest longitudinal optical waves, which may lie higher, or in a gap. Without that field a gap among the optical bands can also close, and a mode in it then isn't listed.", "local_modes": [{"r²SCAN_wavenumber_cm⁻¹": 965, "degeneracy": 1, "lies": "54% above the host's phonon bands", "motion": "It mainly stretches Si#1–O#2.", "shares_of_its_kinetic_energy": {"O#2": 0.7, "Si#1": 0.23, "O#5": 0.03}, "moves_for_a_longest_of_1": {"Si#1": "0.19 0.30 -0.24", "O#2": "-0.64 -0.71 0.30", "O#4": "-0.03 0.08 0.03", "O#5": "0.20 -0.03 0.08", "O#9": "0.01 0.15 -0.03", "O#10": "0.11 -0.02 -0.02", "O#11": "-0.01 -0.03 -0.04"}, "changes_of_bonds_with_those_moves": {"Si#1–O#2": 1.41, "Si#1–O#3": -0.18, "Si#1–O#5": 0.26, "O#2–In#6": -0.61, "O#2–In#7": -0.28, "O#2–O#5": 0.96, "O#2–O#9": -0.97, "O#2–O#10": -0.77, "O#2–O#4": 0.86, "O#2–O#3": 0.68, "O#2–O#11": -0.24}, "direction_of_O#2's_move": "18° from a ⟨110⟩ direction", "isotopes_in_r²SCAN": [{"change": "³⁰Si in place of ²⁸Si at Si#1", "wavenumber_cm⁻¹": 958, "shift_cm⁻¹": -7.1}, {"change": "¹⁸O in place of ¹⁶O at O#2", "wavenumber_cm⁻¹": 929, "shift_cm⁻¹": -36.2}, {"change": "¹⁸O in place of ¹⁶O at O#5", "wavenumber_cm⁻¹": 963, "shift_cm⁻¹": -1.4}], "by_method_cm⁻¹": {"r²SCAN": 965, "HSE06": 977, "PBEsol": 929, "RPBE": 937}, "methods'_range_as_%_of_their_mean": 5.0}, {"r²SCAN_wavenumber_cm⁻¹": 910, "degeneracy": 1, "lies": "45% above the host's phonon bands", "motion": "It mainly stretches O#3–Si#1.", "shares_of_its_kinetic_energy": {"O#3": 0.49, "Si#1": 0.39, "O#5": 0.07, "O#2": 0.02}, "moves_for_a_longest_of_1": {"Si#1": "0.31 0.06 0.59", "O#2": "-0.11 -0.15 0.08", "O#3": "-0.21 -0.04 -0.98", "O#5": "-0.32 0.05 -0.17"}, "changes_of_bonds_with_those_moves": {"Si#1–O#2": 0.19, "Si#1–O#3": 1.65, "Si#1–O#4": -0.19, "Si#1–O#5": -0.88, "O#2–In#6": -0.11, "O#2–O#5": -0.17, "O#2–O#9": -0.2, "O#2–O#10": -0.14, "O#2–O#4": 0.13, "O#2–O#3": 0.96}, "direction_of_Si#1's_move": "18° from a ⟨110⟩ direction", "isotopes_in_r²SCAN": [{"change": "³⁰Si in place of ²⁸Si at Si#1", "wavenumber_cm⁻¹": 898, "shift_cm⁻¹": -11.8}, {"change": "¹⁸O in place of ¹⁶O at O#2", "wavenumber_cm⁻¹": 907, "shift_cm⁻¹": -3.0}, {"change": "¹⁸O in place of ¹⁶O at O#3", "wavenumber_cm⁻¹": 887, "shift_cm⁻¹": -23.0}], "by_method_cm⁻¹": {"r²SCAN": 910, "HSE06": 919, "PBEsol": 884, "RPBE": 897}, "methods'_range_as_%_of_their_mean": 3.9}, {"r²SCAN_wavenumber_cm⁻¹": 881, "degeneracy": 1, "lies": "40% above the host's phonon bands", "motion": "It mainly stretches O#4–Si#1.", "shares_of_its_kinetic_energy": {"O#4": 0.62, "Si#1": 0.33, "O#5": 0.02}, "moves_for_a_longest_of_1": {"Si#1": "0.27 -0.46 -0.14", "O#2": "-0.01 -0.05 0.02", "O#4": "-0.32 0.88 0.33", "O#5": "-0.17 0.05 -0.06", "O#12": "0.01 -0.13 -0.01"}, "changes_of_bonds_with_those_moves": {"Si#1–O#4": 1.54, "Si#1–O#5": -0.48, "O#2–O#5": -0.13, "O#2–O#4": 0.89}, "direction_of_Si#1's_move": "21° from a ⟨110⟩ direction", "isotopes_in_r²SCAN": [{"change": "³⁰Si in place of ²⁸Si at Si#1", "wavenumber_cm⁻¹": 871, "shift_cm⁻¹": -9.5}, {"change": "¹⁸O in place of ¹⁶O at O#4", "wavenumber_cm⁻¹": 852, "shift_cm⁻¹": -29.0}], "by_method_cm⁻¹": {"r²SCAN": 881, "HSE06": 888, "PBEsol": 850, "RPBE": 871}, "methods'_range_as_%_of_their_mean": 4.4}, {"r²SCAN_wavenumber_cm⁻¹": 801, "degeneracy": 1, "lies": "28% above the host's phonon bands", "motion": "It mainly stretches O#5–Si#1.", "shares_of_its_kinetic_energy": {"O#5": 0.56, "O#3": 0.17, "Si#1": 0.15, "O#4": 0.07}, "moves_for_a_longest_of_1": {"Si#1": "-0.39 -0.05 0.06", "O#2": "-0.03 0.03 -0.04", "O#3": "-0.08 -0.05 -0.55", "O#4": "-0.08 0.32 0.13", "O#5": "0.93 -0.13 0.35", "O#9": "-0.01 -0.10 0.04", "O#10": "-0.09 0.00 0.03", "O#11": "0.02 0.02 0.07"}, "changes_of_bonds_with_those_moves": {"Si#1–O#2": -0.32, "Si#1–O#3": 0.52, "Si#1–O#4": 0.21, "Si#1–O#5": 1.24, "O#2–O#5": 0.9, "O#2–O#9": 0.13, "O#2–O#4": 0.27, "O#2–O#3": 0.41, "O#2–O#11": 0.12}, "isotopes_in_r²SCAN": [{"change": "³⁰Si in place of ²⁸Si at Si#1", "wavenumber_cm⁻¹": 797, "shift_cm⁻¹": -4.2}, {"change": "¹⁸O in place of ¹⁶O at O#5", "wavenumber_cm⁻¹": 775, "shift_cm⁻¹": -25.9}]}, {"r²SCAN_wavenumber_cm⁻¹": 684, "degeneracy": 1, "lies": "9% above the host's phonon bands", "motion": "It's mostly a motion of other atoms, with under a tenth of its kinetic energy on Si#1 and O#2.", "shares_of_its_kinetic_energy": {"O#9": 0.66, "O#12": 0.15, "O#2": 0.02}, "moves_for_a_longest_of_1": {"Si#1": "0.08 0.05 -0.06", "O#2": "-0.06 0.05 0.17", "O#9": "-0.09 -0.75 0.66", "O#10": "-0.02 0.02 0.06", "O#11": "-0.02 -0.06 -0.07", "O#12": "-0.26 0.40 -0.10"}, "changes_of_bonds_with_those_moves": {"Si#1–O#2": 0.18, "O#2–In#8": -0.17, "O#2–O#9": 0.82, "O#2–O#3": 0.18, "O#2–O#11": -0.24}, "isotopes_in_r²SCAN": [{"change": "¹⁸O in place of ¹⁶O at O#2", "wavenumber_cm⁻¹": 683, "shift_cm⁻¹": -0.8}, {"change": "¹⁸O in place of ¹⁶O at O#9", "wavenumber_cm⁻¹": 661, "shift_cm⁻¹": -23.5}]}, {"r²SCAN_wavenumber_cm⁻¹": 650, "degeneracy": 1, "lies": "3% above the host's phonon bands, but so near them that the longest longitudinal optical waves, which the cell lacks, may reach it", "shares_of_its_kinetic_energy": {"O#10": 0.4, "O#2": 0.18, "O#11": 0.06, "Si#1": 0.03, "O#5": 0.02}, "moves_for_a_longest_of_1": {"Si#1": "-0.07 0.13 -0.13", "O#2": "0.46 -0.20 0.46", "O#3": "0.10 -0.05 -0.16", "O#4": "0.07 0.07 0.13", "O#5": "-0.18 -0.14 0.02", "O#9": "0.08 0.12 0.03", "O#10": "-0.82 0.03 0.58", "O#11": "0.04 -0.23 -0.30", "O#12": "0.08 -0.08 0.06"}, "changes_of_bonds_with_those_moves": {"Si#1–O#2": 0.15, "O#2–In#6": 0.47, "O#2–In#7": -0.65, "O#2–O#5": -0.62, "O#2–O#9": -0.29, "O#2–O#10": 1.28, "O#2–O#4": 0.23, "O#2–O#3": 0.54, "O#2–O#11": -0.79}, "isotopes_in_r²SCAN": [{"change": "³⁰Si in place of ²⁸Si at Si#1", "wavenumber_cm⁻¹": 649, "shift_cm⁻¹": -0.6}, {"change": "¹⁸O in place of ¹⁶O at O#2", "wavenumber_cm⁻¹": 644, "shift_cm⁻¹": -5.3}, {"change": "¹⁸O in place of ¹⁶O at O#10", "wavenumber_cm⁻¹": 639, "shift_cm⁻¹": -10.4}]}], "modes_above_the_bands_on_the_defect's_other_atoms": [{"r²SCAN_wavenumber_cm⁻¹": 691, "atom_with_the_largest_share": "O (66%), 3.0 Å from the nearest light atom, with In at 2.04 Å, In at 2.10 Å and In at 2.11 Å"}], "light_atoms_in_r²SCAN": [{"atom": "Si#1", "neighbours_Å": {"O#2": 1.624, "O#3": 1.635, "O#4": 1.649, "O#5": 1.663}, "principal_axes": [{"axis": "0.36 -0.20 0.91", "force_constant_eV/Å²": 45.9, "own_wavenumber_cm⁻¹": 668, "quartiles_cm⁻¹": [300, 580, 910]}, {"axis": "-0.14 0.95 0.27", "force_constant_eV/Å²": 40.1, "own_wavenumber_cm⁻¹": 625, "quartiles_cm⁻¹": [310, 510, 880]}, {"axis": "0.92 0.23 -0.31", "force_constant_eV/Å²": 36.5, "own_wavenumber_cm⁻¹": 595, "quartiles_cm⁻¹": [290, 500, 800]}]}, {"atom": "O#2", "neighbours_Å": {"Si#1": 1.624, "In#6": 2.138, "In#7": 2.238, "In#8": 2.36, "O#5": 2.421, "O#9": 2.479, "O#10": 2.485, "O#4": 2.514, "O#3": 2.529, "O#11": 2.622}, "principal_axes": [{"axis": "-0.64 -0.72 0.28", "force_constant_eV/Å²": 41.8, "own_wavenumber_cm⁻¹": 843, "quartiles_cm⁻¹": [540, 960, 960]}, {"axis": "0.53 -0.15 0.84", "force_constant_eV/Å²": 14.5, "own_wavenumber_cm⁻¹": 497, "quartiles_cm⁻¹": [290, 530, 620]}, {"axis": "-0.56 0.68 0.47", "force_constant_eV/Å²": 8.18, "own_wavenumber_cm⁻¹": 373, "quartiles_cm⁻¹": [150, 260, 510]}]}], "bonds_by_method_Å": {"mean from Si#1 to O#2, O#3, O#4 and O#5": {"r²SCAN": 1.643, "HSE06": 1.64, "PBEsol": 1.656, "RPBE": 1.654}}, "host_crystal": {"primitive_cell_Å": ["5.0785 5.0785 5.0785", "5.0785 -5.0785 -5.0785", "-5.0785 5.0785 -5.0785"], "supercell_matrices": {"80 sites": [[1, 0, 1], [0, 1, 1], [-1, -1, 0]]}}, "run_times": ["r²SCAN relaxation, force constants and local modes, in VASP, in the small cell (81 atoms): 7,924 s on 16 vCPUs (AMD EPYC).", "HSE06 relaxation and displacements, in VASP, in the small cell (81 atoms): 3,650 s on 32 vCPUs (AMD EPYC).", "PBEsol relaxation and displacements, in VASP, in the small cell (81 atoms): 870 s on 16 vCPUs (AMD EPYC).", "RPBE relaxation and displacements, in VASP, in the small cell (81 atoms): 957 s on 16 vCPUs (Intel Xeon).", "r²SCAN single point at another spin, in VASP, in the small cell (81 atoms): 470 s on 16 vCPUs (Intel Xeon)."]}